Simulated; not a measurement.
{"formula": "Ba7Al4Sn9", "space_group": "Fmm2", "property": "plasma frequency and Fermi velocity", "method": {"name": "r²SCAN", "program": "The DFT code and BoltzTraP2 26.3.1", "known_error": "In our tests on 28 metals, its plasma frequencies missed the measured ones by 13% in the median and were mostly too high, most of all in the magnets Fe and FeSn, at 1.7 and 2.6 times the measured."}, "notes": ["BoltzTraP2 interpolated the bands from 175 irreducible k-points. The sums over the Fermi surface are at 300 K, without spin–orbit coupling. The plasma frequency is Drude's, unscreened. All electrons are taken to have one mean free path λ, which isn't calculated. Correlations that make electrons heavier are left out."], "structure": {"cell": {"a": 10.708, "b": 27.691, "c": 9.283}, "sites": [["Ba", "4a", 0, 0, 0], ["Ba", "8b", 0.25, 0.25, 0.0973], ["Ba", "16e", 0.2265, 0.1038, 0.3532], ["Al", "8c", 0, 0.0584, 0.6417], ["Al", "8c", 0, 0.2008, 0.8581], ["Sn", "4a", 0, 0, 0.3922], ["Sn", "8c", 0, 0.1404, 0.0788], ["Sn", "8c", 0, 0.1538, 0.6136], ["Sn", "8c", 0, 0.2035, 0.338], ["Sn", "8d", 0.2038, 0, 0.6345]], "relaxed_in": "r²SCAN", "starting_structure": "a guess, made by putting other elements into another crystal's structure, and relaxing or resizing it with learned potentials"}, "values": {"plasma_frequency_eV": 1.48, "rms_fermi_velocity_1e5_m_per_s": 2.68, "resistivity_times_mean_free_path_1e-16_ohm_m2": 67.8, "lowest_plasma_frequency_eV": 0.98, "highest_plasma_frequency_eV": 2.02, "resistivity_times_mean_free_path_along_best_axis_1e-16_ohm_m2": 42.5, "resistivity_times_mean_free_path_along_worst_axis_1e-16_ohm_m2": 127}, "ground_state": {"method": "r²SCAN", "program": "dft", "energy_above_hull_meV_per_atom": 9, "magnetic_order": "none"}, "notes_on_the_results": {"notes": ["The plasma frequency is 2.02 eV along c, 1.23 along b and 0.98 along a, with a root mean square of 1.48. On their own k-mesh, these sums have 0.40 states per eV and atom at the Fermi level.", "The resistivity times λ is 42.5 × 10⁻¹⁶ Ω m² along c, 77.7 along b and 127 along a, with a harmonic mean of 67.8."]}, "run_times": {"this_property": ["r²SCAN single point with band energies, 5 runs (20 atoms, 72 k-points): from 32 s (bands at 30 k-points) to 3.2 min (bands at 320 k-points) on 16 vCPUs (Intel Xeon), summing to 9.5 min.", "BoltzTraP2, band interpolation and Boltzmann transport, 3 runs (20 atoms, 5 bands): from 2 s (30 irreducible k-points) to 2 s (175 irreducible k-points) on 4 vCPUs (AMD EPYC), summing to 6 s.", "Together these used 2.5 vCPU-hours."]}}